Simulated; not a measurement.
{"formula": "MnPtGe", "space_group": "Pnma", "property": "orbital make-up of the electronic states", "method": {"name": "r²SCAN, with Löwdin's projections of the states", "program": "our DFT code", "known_error": "In our tests on 61 crystals, our DFT code and VASP agreed within 0.05 eV on a centre and 1 point on a share nine times in ten, but another choice of orbitals often changes a share by 10 to 60% of itself, and typically moves a centre by 0.1 eV, or by 0.3 for an early metal's d and 0.7 for a metal's p."}, "notes": ["Our DFT code projects the states on free atoms' orbitals, made orthogonal by Löwdin's method, and our own script averages over energy, so counts and shares are approximate.", "A shell's centre is the mean energy of the middle 80% of its filled states, over all its element's atoms, and its marks are the means around their 10% and 90% points. Its count includes its share of the bonds, so a formally empty shell has one too.", "Energies are from the Fermi level, and states are counted down to −12 eV, or −17 for Ge 4s and Ge 4p. A shell may have gaps between its marks, so its centre is a mean and needn't be a level. Weight in a distant band can pull a mark far out, and the centre too.", "Densities of states are of both spins, and are converged to about 5%, except beside narrow peaks and in dips. Those at the Fermi level are averaged over about 0.1 eV, so beside a steep edge they take in its tail.", "The rest of the states lies in shells that aren't named, such as most elements' outer s, or in no orbital, as between the atoms. Most metals' empty p shells aren't projected on, so their neighbours' counts and shares take in part of that weight.", "These states are calculated without spin–orbit coupling, which would split Pt 5d.", "The remaining notes are on the crystal's structure and ground state.", "r²SCAN can give a metal moments that are too large, or that the real one lacks, and can choose the wrong order.", "r²SCAN's large moments on Mn made several metals' volumes over 5% too large in our tests."], "caution": "The crystal's structure or ground state is in some doubt; see the notes after the results.", "values": {"filled_shells": {"Mn 3d": {"electrons_per_atom": 5.5, "centre_eV": -3.45, "lower_mark_eV": -5.2, "upper_mark_eV": -1.8}, "Pt 5d": {"electrons_per_atom": 9.0, "centre_eV": -4.29, "lower_mark_eV": -6.1, "upper_mark_eV": -2.3}, "Ge 4s": {"electrons_per_atom": 1.5, "centre_eV": -9.4, "lower_mark_eV": -11.7, "upper_mark_eV": -2.7}, "Ge 4p": {"electrons_per_atom": 3.1, "centre_eV": -4.26, "lower_mark_eV": -7.4, "upper_mark_eV": -0.8}}, "states_at_the_fermi_level_per_eV_per_atom": 0.29, "mean_states_per_eV_per_atom_in_ranges_from_the_fermi_level": {"−1.5 to 0 eV": 0.39, "−0.3 to 0 eV": 0.29, "0 to 0.3 eV": 0.26, "0 to 1.5 eV": 0.47}, "shares_at_the_fermi_level_percent": {"Ge 4p": 35, "Mn 3d": 23, "Pt 5d": 19, "Ge 4s": 5, "the rest": 18}, "states_at_the_fermi_level_per_eV_per_atom_of_its_element": {"Mn 3d": 0.2, "Pt 5d": 0.17, "Ge 4s": 0.04, "Ge 4p": 0.3}}, "structure": {"cell": {"a": 6.355, "b": 3.871, "c": 7.89}, "sites": [["Mn", "4c", 0.0314, 0.25, 0.1655], ["Pt", "4c", 0.276, 0.25, 0.863], ["Ge", "4c", 0.1693, 0.25, 0.5615]], "relaxed_in": "r²SCAN", "starting_structure": "a guess, made by putting other elements into another crystal's structure, and relaxing or resizing it with learned potentials"}, "ground_state": {"method": "r²SCAN", "program": "our DFT code", "energy_above_hull_meV_per_atom": 21, "magnetic_order": "antiferromagnetic"}, "notes_on_the_results": {"notes": ["Within 1.5 eV of the Fermi level the density of states, per eV and atom and averaged over about 0.1 eV, is highest (0.78) at +1.25 eV. Within 1.5 eV of the Fermi level it is lowest (0.21) at +0.35 eV.", "The remaining notes are on the crystal's structure and ground state.", "In its magnetic order, a distortion shifts atoms by up to 0.02 Å, which is averaged out in the structure that is given."]}, "run_times": {"this_property": ["Our DFT code, r²SCAN single point with density of states (24 atoms, 150 k-points, 891-point k-mesh for the density of states, spin-polarised): 4.2 min on 16 vCPUs (Intel Xeon)."]}}